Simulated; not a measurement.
{"solid": "Sc5Cl8", "about": "A crystal that was tested as a rival to conductors in their atomic layer deposition. It may be unstable, or no solid at these temperatures. It was relaxed from a database's structure, with no shaking. No other forms were searched, so this needn't be the lowest or the usual one.", "method": "Plane-wave PAW DFT, with no Hubbard U or spin–orbit coupling. rev-vdW-DF2 made the structures, and the other functionals are single points on those. Each energy had a search for lower electronic states, and is extrapolated to no smearing. optB88-vdW is close kin to rev-vdW-DF2, so their agreement shows little, and RPBE has no dispersion, which leaves layered and molecular crystals strained or unbound. Every functional's thermal terms come from rev-vdW-DF2's harmonic phonons (by phonopy), at a fixed volume, with no electronic, magnetic or configurational entropy. Melting, sublimation and other changes of phase are ignored.", "lab_check": "This sort of solid hasn't been checked against measurements here.", "formation_in_eV_an_atom": {"from": "solid Sc and Cl₂ as an ideal gas at 1 bar", "static_energy": {"rev-vdW-DF2": -1.962, "r²SCAN+rVV10": -2.131, "optB88-vdW": -2.043, "RPBE": -1.707}, "agreement_on_that": "The methods agree on the sign, and range over 0.42 eV an atom, or 22% of their mean.", "enthalpy_at_298_K": {"rev-vdW-DF2": -1.95, "r²SCAN+rVV10": -2.118, "optB88-vdW": -2.03, "RPBE": -1.695}, "free_energy_at_200_°C": {"rev-vdW-DF2": -1.71, "r²SCAN+rVV10": -1.879, "optB88-vdW": -1.791, "RPBE": -1.455}, "free_energy_at_300_°C": {"rev-vdW-DF2": -1.661, "r²SCAN+rVV10": -1.83, "optB88-vdW": -1.742, "RPBE": -1.406}, "free_energy_at_400_°C": {"rev-vdW-DF2": -1.613, "r²SCAN+rVV10": -1.781, "optB88-vdW": -1.694, "RPBE": -1.358}}, "in_rev-vdW-DF2": {"space_group": "C2/m (12)", "volume_in_Å³_an_atom": 23.52, "shortest_distances_in_Å": {"Cl–Sc": 2.469, "Sc–Sc": 3.215}, "structure": {"cell": {"a_Å": 3.55, "b_Å": 9.326, "c_Å": 9.572, "alpha": 88.589, "beta": 100.686, "gamma": 100.971}, "fractional_positions": "Sc 0.0000 0.0000 0.0000; Sc 0.5150 0.6803 0.3498; Sc 0.4850 0.3197 0.6502; Sc 0.1227 0.6148 0.6306; Sc 0.8773 0.3852 0.3694; Cl 0.6973 0.8174 0.5772; Cl 0.3027 0.1826 0.4228; Cl 0.3651 0.8401 0.8902; Cl 0.6349 0.1599 0.1098; Cl 0.6735 0.5295 0.8174; Cl 0.3265 0.4705 0.1826; Cl 0.9699 0.1617 0.7781; Cl 0.0301 0.8383 0.2219"}, "phonons": {"atoms_in_the_supercell": 39, "highest_in_cm⁻¹_with_no_LO–TO_splitting": 360, "zero_point_energy_in_eV_an_atom": 0.034, "entropy_at_298_K_in_J/K_a_mole_of_formula_units": 421.2}}, "moments_in_μB": {"rev-vdW-DF2": {"largest_on_an_atom": 0.26, "net_a_formula_unit": 0.37}, "r²SCAN+rVV10": {"largest_on_an_atom": 0.36, "net_a_formula_unit": 0.43}, "optB88-vdW": {"largest_on_an_atom": 0.28, "net_a_formula_unit": 0.38}, "RPBE": {"largest_on_an_atom": 0.33, "net_a_formula_unit": 0.43}}, "doubts": ["Only collinear magnetic orders that fit this cell were searched. Without a U these functionals describe such a salt's open d shells poorly.", "Some of these results are doubtful; see the notes after them."], "notes_on_the_results": {"doubts": ["1.8% of its modes are imaginary, down to 344i cm⁻¹, so either this structure would distort or the supercell or its k-mesh is too small. They count as 50 cm⁻¹, which makes its entropy doubtful.", "r²SCAN+rVV10's value counts from a magnetic state of Sc, which has no moment in rev-vdW-DF2."]}, "run_times": ["rev-vdW-DF2 relaxation of a crystal (13 atoms): 21 s on 16 vCPUs (AMD EPYC).", "rev-vdW-DF2 single point, with a search for lower electronic states (13 atoms): 77 s on 16 vCPUs (AMD EPYC).", "r²SCAN+rVV10 single point, with a search for lower electronic states (13 atoms): 196 s on 16 vCPUs (AMD EPYC).", "optB88-vdW single point, with a search for lower electronic states (13 atoms): 92 s on 16 vCPUs (Intel Xeon).", "RPBE single point, with a search for lower electronic states (13 atoms): 42 s on 16 vCPUs (AMD EPYC).", "rev-vdW-DF2 forces for phonopy's finite displacements, in the DFT code (39 atoms): 376 s on 16 vCPUs (AMD EPYC)."]}